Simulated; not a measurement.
{"reaction": "Ru(Me-amd)2(CO) + Si2H6 → Ru(Me-amd)2(SiH3)2(CO)", "what": "Oxidative addition in the gas: the metal inserts into the Si–SiH3 bond of Si2H6.", "abbreviations": {"Me-amd": "N,N'-dimethylacetamidinate, C4H9N2"}, "about": "One reaction of two uncharged molecules in the gas. The first is a precursor for atomic layer or chemical vapour deposition, a fragment of one or the product of its earlier exchanges, and the other a co-reactant, etchant, by-product or radical that it may meet. Such reactions run where doses overlap, and are only analogues of those on a surface. The reaction was listed by rule, so the same pair may react faster in another way, and its molecules may never have been made. Each is taken as a monomer, though some, such as BH3 and many of Al's, dimerise. Formulas show which atoms are joined, and no multiple bonds.", "method": {"program": "PySCF 2.15.1, in Gaussian basis sets with density fitting. Elements beyond Kr have scalar-relativistic core potentials, and lighter ones no relativity.", "search": "The learned potential OrbMol-v2 searched each molecule's shapes, conformers and spins. It sought the path from random guesses with the bonds half made, and by drawing the free molecules together, and followed each saddle down on both sides. Isomers of one complex are taken to interconvert freely.", "structures": "The lowest few forms of each molecule and the lowest path's saddles were relaxed in ωB97X-D3(BJ), in def2-TZVP with def2-SVP on C and H. So were that path's intermediates, and the reactants' complex and the deepest one where the potential binds them by over 34 kJ/mol, in one whole spin. That functional also gave the harmonic vibrations (by finite differences), the dipoles, the Mayer bond orders and the Hirshfeld charges, whose free atoms are spherical, spin-restricted Hartree–Fock ones.", "energies": "Single points on those structures in def2-TZVPD, with no counterpoise correction. ωB97M-V is the main method, and each molecule has the spin that is lowest in it. Open shells are unrestricted, and so is a singlet saddle, pair's complex or molecule with a partly filled d shell, where ωB97X-D3(BJ) finds that lower. Those states were tested for stability only in that functional, from which the others start. The d⁰ molecules of Cr, Ru and Os were tested too, unless a doubt says otherwise, but are taken as open shells only where all four functionals prefer that by 8 kJ/mol or more, since exact exchange favours it. Other singlet molecules are restricted and untested. r²SCAN has no exact exchange, and usually puts barriers too low. Spin–orbit coupling is left out, but for the levels of free O, OH and halogen atoms, which are from separate first-order PBE0 runs in our DFT code.", "thermal_terms": "Ideal gases at 1 bar, of rigid rotors with unscaled harmonic vibrations, each in one conformer. The entropy of modes under about 100 cm⁻¹ is damped by Grimme's formula. All the methods share these terms.", "rates": "Transition-state theory from the free reactants over each saddle, with Eckart's tunnelling. That is in series with their meeting, as hard spheres 5 Å across, and with the products' parting, by detailed balance with such a meeting (or for a single product, with its falling apart at kT/h). They're forward rates, in the limit of high pressure, with any complex in a steady state. An error of 10 kJ/mol changes one eightfold at 300 °C. The shared entropies' error can be tenfold too, and isn't in the spread."}, "known_errors": ["Against measurements on small molecules, ωB97M-V missed three of our five marks. Its reaction enthalpies are off by 7 kJ/mol on average (8%) in 27 cases with no transition metal, which passed, and by 20 (24%) in 14 with one, which missed. Its 16 rates of abstraction are off threefold on average, which passed. Its 12 other rates are off twentyfold, and their changes between like cases by 106%, which missed. The worst are its only two of transition metals: Ti(NMe2)4 with NH3 is ten million times too slow, for no known reason, and Fe(CO)4 with H2, which changes spin, 20,000 times too fast. Its 20 activation energies are off by 7 kJ/mol (42%), which missed. In that order CCSD(T), which lacks that Ti case, is off by 6%, 16%, elevenfold, eightfold and 21%. Four more cases have no calculated rate. Nearly all the rates are of silanes and germanes, and none is of Mo, W, Ru, Rh or Ir, nor of an exchange between centres, a silylation, an addition to an oxo or a transfer of O.", "In 47 random cases with a rate, most of them small, a separate search from other random starts gave one over ten times higher in 1 (2%), by 300,000 times, and over ten times lower in 2.", "DFT refines only the potential's lowest saddle for a stage, unless that fails. "], "molecules": {"Ru(Me-amd)2(CO)": {"spin": "singlet", "charges_e": ["Ru +0.47"], "dipole_D": 2.3, "symmetry_number": 2}, "Si2H6": {"spin": "singlet", "reacting_bonds": ["Si–Si 2.33 Å, order 0.95"], "charges_e": ["Si +0.20"], "dipole_D": 0.0, "symmetry_number": 6}, "Ru(Me-amd)2(SiH3)2(CO)": {"spin": "singlet", "reacting_bonds": ["Ru–Si 2.41 Å, order 0.71", "Ru–Si 2.38 Å, order 0.80"], "charges_e": ["Ru +0.36"], "dipole_D": 6.85, "symmetry_number": 1}}, "the_parted_bond_in_the_product": "Si–Si 2.66 Å, order 0.32", "reaction_enthalpy_at_298_K_kJ_mol": {"ωB97M-V": -129.1, "PW6B95-D3(BJ)": -122.5, "PBE0-D3(BJ)": -123.3, "r²SCAN-D4": -125.5, "range": "6.6 kJ/mol, 5% of their mean size", "signs": "agree"}, "of_which_zero_point_kJ_mol": 19.3, "reaction_entropy_at_298_K_J_mol_K": -208.3, "ωB97M-V_reaction_free_energy_at_1_bar_kJ_mol": {"100 °C": -52.1, "200 °C": -32.4, "300 °C": -13.1, "400 °C": 5.9}, "paths": [{"whole_spin": "singlet", "tries": 208, "path": "The lowest found. A lower one may exist.", "stages": [{"saddle_between": "the reactants' complex and the product, by descents in DFT", "imaginary_mode_cm-1": "174i", "enthalpy_over_the_free_reactants_at_298_K_kJ_mol": {"ωB97M-V": -24.1, "PW6B95-D3(BJ)": -27.1, "PBE0-D3(BJ)": -20.1, "r²SCAN-D4": -15.6, "range": "11.5 kJ/mol, 53% of their mean size", "signs": "agree"}, "of_which_zero_point_kJ_mol": 9.1, "entropy_at_298_K_J_mol_K": -189.0, "parting": ["Si–Si 2.35 Å, order 0.90"], "forming": ["Ru–Si 3.12 Å, order 0.07", "Ru–Si 2.96 Å, order 0.11"], "charge_on_the_first_reactants_atoms_e": 0.05, "structure_Å": "Ru 0.00 0.00 0.00; C 1.82 2.61 0.91; H 2.69 2.82 1.55; H 2.01 3.04 -0.09; H 0.96 3.15 1.34; N 1.52 1.21 0.82; C 2.28 0.20 1.17; C 3.67 0.26 1.75; H 3.96 1.28 2.02; H 4.39 -0.14 1.03; H 3.72 -0.37 2.66; N 1.65 -0.95 0.91; C 2.32 -2.22 0.84; H 3.03 -2.27 -0.01; H 1.58 -3.01 0.70; H 2.88 -2.45 1.77; C -1.89 -2.55 -0.96; H -2.95 -2.85 -0.85; H -1.29 -3.24 -0.34; H -1.59 -2.72 -2.01; N -1.65 -1.20 -0.53; C -2.40 -0.17 -0.92; C -3.74 -0.31 -1.58; H -3.62 -0.73 -2.59; H -4.26 0.66 -1.66; H -4.38 -1.00 -1.00; N -1.76 0.95 -0.65; C -2.18 2.30 -0.92; H -1.99 2.94 -0.04; H -3.26 2.37 -1.15; H -1.62 2.73 -1.77; C 0.71 -0.06 -1.63; O 1.17 -0.10 -2.69; Si -0.57 -1.58 2.63; H -0.44 -2.57 1.56; H -1.66 -2.10 3.52; H 0.64 -1.49 3.48; Si -1.54 0.55 2.46; H -1.44 0.92 3.90; H -2.97 0.43 2.09; H -0.90 1.65 1.70"}], "lowest_complexes_found": [{"what": "the reactants' complex", "enthalpy_over_the_free_reactants_at_298_K_kJ_mol": {"ωB97M-V": -104.3, "PW6B95-D3(BJ)": -99.2, "PBE0-D3(BJ)": -107.7, "r²SCAN-D4": -111.4, "range": "12.2 kJ/mol, 12% of their mean size", "signs": "agree"}, "entropy_at_298_K_J_mol_K": -188.5, "parting": ["Si–Si 2.33 Å, order 0.94"], "forming": ["Ru–Si 2.43 Å, order 0.65", "Ru–Si 3.91 Å, order 0.00"], "other_bonds_between_the_two": ["Ru–H 1.61 Å, order 0.55"], "charge_on_the_first_reactants_atoms_e": 0.16}]}], "rates": {"°C": [100, 200, 300, 400], "log10_rate_constant_cm3_per_molecule_and_s": {"ωB97M-V": [-12.9, -13.4, -13.7, -13.9], "PW6B95-D3(BJ)": [-12.5, -13.1, -13.4, -13.6], "PBE0-D3(BJ)": [-13.5, -13.8, -14.0, -14.2], "r²SCAN-D4": [-14.1, -14.3, -14.5, -14.5], "range": [1.6, 1.2, 1.1, 0.9]}, "ωB97M-V_log10_chance_per_collision": [-3.4, -3.9, -4.3, -4.5], "ωB97M-V_limited_at_300_°C_by": "a saddle", "ωB97M-V_tunnelling_factor_at_the_highest_saddle": [1.0, 1.0, 1.0, 1.0]}, "doubts": ["A single product has to lose its energy in collisions, so at a reactor's low pressure the rate can be far lower, or the product may fall apart in another way.", "Some of these results are doubtful; see the notes after them."], "notes_on_the_results": {"doubts": ["In ωB97X-D3(BJ) Ru(Me-amd)2(SiH3)2(CO) has a singlet form at least 71 kJ/mol lower, in which a new N–Si bond has formed, so it may not last.", "Its highest saddle lies below the free reactants in electronic energy, where transition-state theory overstates the rate. No barrier was sought on the way into the complex before it.", "In the product the parted bond is only 0.33 Å longer than it was, so some of it remains, as a bridge or as in a σ complex."]}, "run_times": ["search over shapes, conformers and spins, with the learned potential OrbMol-v2, 2 runs (33 to 41 atoms): 235 to 243 s each on 16 vCPUs (AMD EPYC, Intel Xeon).", "ωB97X-D3(BJ) relaxations and vibrations, and single points in four functionals, in PySCF (33 atoms): 13,255 s on 16 vCPUs (AMD EPYC).", "search over shapes, conformers and spins, with the learned potential OrbMol-v2 (8 atoms): 16 s on 4 vCPUs (Intel Xeon).", "ωB97X-D3(BJ) relaxations and vibrations, and single points in four functionals, in PySCF (8 atoms): 60 s on 4 vCPUs (AMD EPYC).", "ωB97X-D3(BJ) relaxations and vibrations, and single points in four functionals, in PySCF (41 atoms): 14,386 s on 32 vCPUs (Intel Xeon).", "search for a reaction's path, with the learned potential OrbMol-v2, 2 runs (41 atoms): 2,495 to 2,528 s each on 16 vCPUs (AMD EPYC).", "ωB97X-D3(BJ) saddle search and vibrations, and single points in four functionals, in PySCF (41 atoms): 19,122 s on 32 vCPUs (AMD EPYC).", "ωB97X-D3(BJ) relaxation of a complex, its vibrations, and single points in four functionals, in PySCF (41 atoms): 13,380 s on 32 vCPUs (AMD EPYC)."]}